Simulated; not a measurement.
{"title": "F dissolved in ordered Ta₄N₃, between its sites and at its vacancies", "series": ["F in conducting nitrides, at vacancies", "F in conducting nitrides, between the sites", "Light impurities in ordered Ta₄N₃, at N vacancies", "Light impurities in ordered Ta₄N₃, between the sites"], "method": "Plane-wave PAW DFT in VASP 6.6.1, in a neutral periodic cell of the ideal crystal, of fixed size, with no spin–orbit coupling. The supercells have no spin, though PBEsol tested the guest's main structures for a moment. The learned potentials PET-MAD-S 1.6 and PET-OMat-S 1.0 proposed structures and shaped the optimiser's steps, and give none of the values. r²SCAN relaxed them with quicker settings: a coarse 2×2×2 k-mesh, a smearing of 0.2 eV, a cutoff of 400 eV, and softer PAW datasets, some with fewer semicore shells. Those also gave the guest's force constants, by central differences with the host held still. Its final energies are single points at 500 eV, with the recommended or harder datasets, on a 5×5×5 mesh in the coarse mesh's density (Harris's energy), extrapolated from a smearing of 0.1 eV to none. For those each structure was given any symmetry that it had within 0.1 Å, and stretched to those datasets' lattice, which was relaxed at 800 eV. r²SCAN+rVV10, PBEsol and RPBE gave single points at those structures on the coarse mesh, stretched to each one's own lattice (for r²SCAN+rVV10 only to first order, by the pressure), and take r²SCAN's correction for the mesh and its force constants. Each relaxed its own gases and elements.", "search": "Each potential relaxed the guest from starts all over the crystal and within 2.8 Å of each vacancy, and shook the lowest forms. Forms with a neighbour of another element in the vacancy, and the guest at that neighbour's site, were also sought. r²SCAN screened the unlike low ones by single points, and relaxed the likeliest. A lower form can be missed, and the guest meets no other defect or guest. Twenty random cases were searched again, harder and from another seed but with the same potentials. They gave no lower interstitial, and one trap that was 0.04 eV lower. ", "definitions": "A solution energy is that of putting one guest atom in the crystal, in the lowest form found, and is positive where that costs energy. It's static unless it has the zero-point energies, of the guest and the gas alone. At a vacancy the guest may take the empty site or lie beside it, and the removed atom joins its own pure element (N₂ gas), so those energies are lower in a crystal that is poor in that element, and the sites are not for one equilibrium. A binding energy is that gained when an interstitial guest meets a vacancy that is already there. A solubility is the guests per host atom in equilibrium with 1 bar of each named gas, for an ideal gas and guests that don't meet. Above about −2 it only says how far the guest's activity must fall for the solution to be dilute, and any compound that the guest forms with the host would cap it. Values at a temperature count the guest's own harmonic vibrations and its equivalent places, but not the host's vibrations, expansion, melting or changes of phase, which can be worth a decade or two. A relaxation volume is the defect's swelling of the crystal at a fixed shape: the rise in the cell's pressure times its volume, over the bulk modulus for an even scaling of the perfect crystal. A free crystal's can differ much where the crystal is anisotropic or its atoms shift under pressure, and a small one even in sign. The strain energy is roughly what the even swelling would release, and hasn't been taken off.", "known_errors": "We found no sound measurement for this sort of guest and host, so these values are unchecked. In tests, a still finer mesh moved solution and binding energies by up to 0.07 eV (6%) in eight cases, harder datasets at 600 eV by up to 0.04 eV (1%) in six, and a self-consistent density moved five solution energies by up to 0.03 eV (1%). Seventeen metals' vacancies were within 3% of a second program's. The fine mesh's own correction can be 0.6 eV (20 to 60%), so the other methods, which borrow it, aren't wholly independent. The cell's size wasn't tested. Relaxation volumes come from the coarse mesh, and were up to 12% off for five interstitials, and probably about 20% for copper's vacancy, though one doubtful test gave 50%.", "host": {"name": "ordered Ta₄N₃", "structure": "Nb₄N₃ type, which is rock salt with ordered vacancies on a quarter of the nitrogen sites", "space_group": "I4/mmm (139)", "r²SCAN lattice constants, Å": [4.386, 4.386, 8.591], "r²SCAN bulk modulus, under a uniform stretch with no relaxation, GPa": 327, "supercell": "112 sites, about 12 Å or more from their images", "formation energy, eV per atom": {"r²SCAN": -1.03, "r²SCAN+rVV10": -1.1, "PBEsol": -1.1, "RPBE": -0.75}, "r²SCAN mean Bader charges, e": {"Ta": 1.38, "N": -1.84}}, "forms": {"as an interstitial": {"solution energy, eV": {"from F₂ gas": {"static": {"r²SCAN": 0.04, "r²SCAN+rVV10": -0.06, "PBEsol": 0.04, "RPBE": 0.52}, "with zero-point energies": {"r²SCAN": 0.07, "r²SCAN+rVV10": -0.03, "PBEsol": 0.07, "RPBE": 0.55}}, "from HF, leaving H₂": {"static": {"r²SCAN": 2.86, "r²SCAN+rVV10": 2.77, "PBEsol": 2.84, "RPBE": 3.22}, "with zero-point energies": {"r²SCAN": 2.81, "r²SCAN+rVV10": 2.71, "PBEsol": 2.78, "RPBE": 3.17}}}, "agreement": "r²SCAN, r²SCAN+rVV10, PBEsol and RPBE put the static solution energy from F₂ gas from -0.06 to 0.52 eV, and differ on its sign.", "log₁₀ of the solubility in this form": {"under F₂": {"100 °C": {"r²SCAN": -5.2, "r²SCAN+rVV10": -4.0, "PBEsol": -5.3, "RPBE": -11.8}, "400 °C": {"r²SCAN": -4.7, "r²SCAN+rVV10": -4.0, "PBEsol": -4.9, "RPBE": -8.5}, "800 °C": {"r²SCAN": -4.4, "r²SCAN+rVV10": -4.0, "PBEsol": -4.6, "RPBE": -6.9}}, "under HF and H₂": {"100 °C": {"r²SCAN": -42.6, "r²SCAN+rVV10": -41.3, "PBEsol": -42.4, "RPBE": -47.6}, "400 °C": {"r²SCAN": -25.6, "r²SCAN+rVV10": -24.9, "PBEsol": -25.6, "RPBE": -28.5}, "800 °C": {"r²SCAN": -17.6, "r²SCAN+rVV10": -17.2, "PBEsol": -17.7, "RPBE": -19.5}}}, "r²SCAN's lowest form": {"form": "The guest lies 1.52 Å from the nearest site, which is one of Ta.", "guest's nearest atoms' distances, Å": {"Ta": [2.03, 2.32, 2.32, 2.35, 2.54], "N": [2.56, 2.57, 2.57]}, "guest's Bader charge, e": -0.85, "guest's Bader volume, Å³": 8.3, "quanta of the guest's vibrations, meV": [24, 31, 68], "relaxation volume, Å³": 6.6, "strain energy of the fixed cell, eV": 0.03, "atoms around the guest (x y z from it, Å)": "Ta -2.02 0.11 0.00; Ta 0.77 0.15 -2.18; Ta 0.77 0.15 2.18; Ta 0.75 -2.22 0.00; Ta 0.76 2.43 0.00; N -1.52 -2.06 0.00; N -1.47 0.11 2.10; N -1.47 0.11 -2.10; N -1.50 2.26 0.00; Ta 2.94 0.12 0.00; N 0.66 -2.05 2.11; N 0.66 -2.05 -2.11; N 0.66 2.32 -2.11; N 0.66 2.32 2.11; Ta -1.53 -2.05 2.30; Ta -1.53 -2.05 -2.30"}, "other low forms": [{"static energy over that form, eV": {"r²SCAN": 0.05, "r²SCAN+rVV10": 0.07, "PBEsol": 0.38, "RPBE": 0.23}, "in r²SCAN": {"form": "The guest is on a site of N, 0.66 Å from its centre. An atom of N (3.2 Å from the guest) lies off the sites, or shares one.", "guest's nearest atoms' distances, Å": {"Ta": [2.06, 2.31, 2.31, 2.4, 2.4], "N": [2.59, 2.59, 2.64, 2.64]}, "guest's Bader charge, e": -0.86, "guest's Bader volume, Å³": 8.3, "quanta of the guest's vibrations, meV": [31, 38, 64], "relaxation volume, Å³": 7.3, "strain energy of the fixed cell, eV": 0.04, "atoms around the guest (x y z from it, Å)": "Ta 0.02 -0.02 2.06; Ta -2.19 -0.11 -0.71; Ta 0.11 2.19 -0.71; Ta 2.30 -0.03 -0.68; Ta 0.03 -2.30 -0.68; N -2.13 -0.06 1.46; N 0.06 2.13 1.46; N 2.18 -0.04 1.48; N 0.04 -2.18 1.48; Ta 0.01 -0.01 -2.94; N -2.19 2.19 -0.61; Ta -2.10 2.10 1.52; Ta -2.13 -2.22 1.33; Ta 2.22 2.13 1.33; Ta 2.21 -2.21 1.33"}}]}, "at the N vacancy": {"site": "N has 2 kinds of site, and its lowest vacancy found is on the Wyckoff site 4d alone, and on the site 2a with the guest, so the binding energy includes that move.", "lone vacancy's formation energy, eV": {"r²SCAN": 1.89, "r²SCAN+rVV10": 2.06, "PBEsol": 2.02, "RPBE": 1.22}, "solution energy, with the making of the vacancy, eV": {"from F₂ gas": {"static": {"r²SCAN": 0.83, "r²SCAN+rVV10": 0.9, "PBEsol": 1.23, "RPBE": 0.85}, "with zero-point energies": {"r²SCAN": 0.86, "r²SCAN+rVV10": 0.93, "PBEsol": 1.26, "RPBE": 0.88}}, "from HF, leaving H₂": {"static": {"r²SCAN": 3.65, "r²SCAN+rVV10": 3.72, "PBEsol": 4.03, "RPBE": 3.54}, "with zero-point energies": {"r²SCAN": 3.6, "r²SCAN+rVV10": 3.67, "PBEsol": 3.98, "RPBE": 3.5}}}, "binding energy, eV": {"static": {"r²SCAN": 1.11, "r²SCAN+rVV10": 1.1, "PBEsol": 0.83, "RPBE": 0.89}, "with zero-point energies": {"r²SCAN": 1.1, "r²SCAN+rVV10": 1.1, "PBEsol": 0.82, "RPBE": 0.89}}, "agreement": "r²SCAN, r²SCAN+rVV10, PBEsol and RPBE put the static binding energy from 0.83 to 1.11 eV, a spread of 25% of r²SCAN's value.", "log₁₀ of the vacancies per host atom that would trap half of the guests": {"100 °C": {"r²SCAN": -14.9, "r²SCAN+rVV10": -14.9, "PBEsol": -11.2, "RPBE": -12.1}, "400 °C": {"r²SCAN": -8.2, "r²SCAN+rVV10": -8.2, "PBEsol": -6.3, "RPBE": -6.7}, "800 °C": {"r²SCAN": -5.0, "r²SCAN+rVV10": -5.0, "PBEsol": -3.9, "RPBE": -4.2}}, "in r²SCAN": {"form": "The guest is on a site of N, 0.64 Å from its centre.", "guest's nearest atoms' distances, Å": {"Ta": [2.06, 2.35, 2.35, 2.35, 2.35], "N": [2.62, 2.62, 2.62, 2.62]}, "guest's Bader charge, e": -0.86, "guest's Bader volume, Å³": 8.3, "quanta of the guest's vibrations, meV": [35, 35, 63], "relaxation volume, Å³": 3.9, "strain energy of the fixed cell, eV": 0.01, "atoms around the guest (x y z from it, Å)": "Ta 0.00 0.00 2.06; Ta 0.00 -2.26 -0.67; Ta 0.00 2.26 -0.67; Ta -2.26 0.00 -0.67; Ta 2.26 0.00 -0.67; N 0.00 2.15 1.50; N 0.00 -2.15 1.50; N -2.15 0.00 1.50; N 2.15 0.00 1.50; Ta 0.00 0.00 -2.92; Ta -2.18 2.18 1.35; Ta -2.18 -2.18 1.35; Ta 2.18 -2.18 1.35; Ta 2.18 2.18 1.35"}}}, "run_times": ["a perfect crystal, relaxed in r²SCAN in VASP, 3 runs (1 to 7 atoms): 60 to 3,399 s each on 32 vCPUs (AMD EPYC, Intel Xeon).", "a perfect crystal, relaxed in PBEsol in VASP, 2 runs (1 to 7 atoms): 65 to 1,309 s each on 32 vCPUs (AMD EPYC, Intel Xeon).", "a perfect crystal, relaxed in RPBE in VASP, 2 runs (1 to 7 atoms): 53 to 1,514 s each on 32 vCPUs (AMD EPYC).", "a perfect crystal, relaxed in r²SCAN+rVV10 in VASP, 2 runs (1 to 7 atoms): 73 to 2,271 s each on 32 vCPUs (AMD EPYC, Intel Xeon).", "a reference gas, relaxed in r²SCAN in VASP, with its vibrations, 4 runs (2 atoms): 197 to 355 s each on 16 vCPUs (AMD EPYC, Intel Xeon).", "a reference gas, relaxed in PBEsol in VASP, with its vibrations, 4 runs (2 atoms): 131 to 195 s each on 16 vCPUs (AMD EPYC, Intel Xeon).", "a reference gas, relaxed in RPBE in VASP, with its vibrations, 4 runs (2 atoms): 90 to 185 s each on 16 vCPUs (AMD EPYC).", "a reference gas, relaxed in r²SCAN+rVV10 in VASP, with its vibrations, 4 runs (2 atoms): 550 to 1,448 s each on 16 vCPUs (AMD EPYC).", "single points in r²SCAN and r²SCAN+rVV10 in VASP, with Bader charges by critic2, and r²SCAN's levels on the fine mesh, 7 runs (111 to 113 atoms): 2,156 to 10,825 s each on 32 vCPUs (AMD EPYC, Intel Xeon).", "a PBEsol single point in VASP, on the coarse mesh, 7 runs (111 to 113 atoms): 584 to 997 s each on 16 vCPUs (AMD EPYC).", "a RPBE single point in VASP, on the coarse mesh, 7 runs (111 to 113 atoms): 631 to 1,343 s each on 16 vCPUs (AMD EPYC, Intel Xeon).", "a search for forms and paths with the learned potential PET-MAD-S 1.6, which only proposes structures (113 atoms): 2,543 s on 8 vCPUs (AMD EPYC).", "a search for forms and paths with the learned potential PET-OMat-S 1.0, which only proposes structures (113 atoms): 2,798 s on 8 vCPUs (AMD EPYC).", "the choice of the next runs, with any further paths from the learned potential PET-MAD-S 1.6, 8 runs: 2 to 417 s each on 4 vCPUs (AMD EPYC, Intel Xeon).", "a r²SCAN single point in VASP, to screen a proposed structure, 71 runs (111 to 113 atoms): 504 to 1,138 s each on 16 vCPUs (AMD EPYC, Intel Xeon).", "a r²SCAN relaxation in VASP, with the guest's force constants, 6 runs (112 to 113 atoms): 3,402 to 7,347 s each on 32 vCPUs (AMD EPYC).", "a r²SCAN search for a saddle in VASP, with the guest's force constants and a descent to its ends, 6 runs (113 atoms): 7,012 to 17,946 s each on 32 vCPUs (AMD EPYC, Intel Xeon).", "a r²SCAN search for a saddle in VASP, from an elastic band, with the guest's force constants and a descent to its ends, 2 runs (113 atoms): 6,409 to 7,794 s each on 32 vCPUs (AMD EPYC, Intel Xeon).", "PBEsol single points in VASP, with and without spin, 3 runs (112 to 113 atoms): 1,518 to 1,817 s each on 16 vCPUs (AMD EPYC).", "a search for single sites' forms with the learned potential PET-MAD-S 1.6, which only proposes structures (111 atoms): 581 s on 4 vCPUs (Intel Xeon).", "a search for single sites' forms with the learned potential PET-OMat-S 1.0, which only proposes structures (111 atoms): 325 s on 4 vCPUs (Intel Xeon).", "a r²SCAN relaxation in VASP (111 atoms): 3,495 s on 32 vCPUs (Intel Xeon).", "a search for the guest's forms at a vacancy with the learned potential PET-MAD-S 1.6, which only proposes structures, 2 runs (112 atoms): 402 to 688 s each on 8 vCPUs (AMD EPYC).", "a search for the guest's forms at a vacancy with the learned potential PET-OMat-S 1.0, which only proposes structures (112 atoms): 367 s on 8 vCPUs (AMD EPYC)."]}